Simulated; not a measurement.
{"title": "A molecule breaks one of a surface atom's bonds (the etchant: HF; the proton's relay: H₂O; the surface: amorphous Si₃N₄ with 4.3 F and 4.3 NH per nm²; the site: 2; the bond: to *N (a back bond); the atom's end groups: F₃; the atom's bonds to the solid: 1; the earlier steps: 2 × HF)", "sort": "a molecule breaks one of a surface atom's bonds", "series": [{"series": "A molecule breaks one of a surface atom's bonds (the etchant: HF; the surface: amorphous Si₃N₄ with 4.3 F and 4.3 NH per nm²; the site: 2; the bond: to *N (a back bond); the atom's end groups: F₃; the atom's bonds to the solid: 1; the earlier steps: 2 × HF)", "what_changes": "the proton's relay", "here": "H₂O"}, {"series": "A molecule breaks one of a surface atom's bonds (the etchant: HF; the proton's relay: H₂O; the atom's end groups: F₃; the atom's bonds to the solid: 1; the earlier steps: 2 × HF; the kind of bond: one to the solid)", "what_changes": "the surface and its site", "here": "amorphous Si₃N₄ with 4.3 F and 4.3 NH per nm²; site 2; (*N)SiF₃; bond to *N (a back bond)"}, {"series": "A molecule breaks one of a surface atom's bonds (the etchant: HF; the proton's relay: H₂O; the surface: amorphous Si₃N₄ with 4.3 F and 4.3 NH per nm²; the site: 2; the atom's end groups at first: F; the kind of bond: one to the solid; the earlier steps' gas: HF)", "what_changes": "the number of earlier steps on that atom, and where an atom has unlike bonds the one that breaks", "here": "2, (*N)SiF₃, bond to *N (a back bond)"}], "method": "The structures were to be converged with r²SCAN+rVV10 on a slab, in VASP 6.6.1, after any search for them with a learned potential.", "no_result": "The potential found no product of an earlier step that holds together. ", "run_times": ["search for the lowest product with the learned potential PET-MAD and D3(BJ), 2 runs (97 atoms): 354 to 442 s each on 16 vCPUs (AMD EPYC, Intel Xeon)."]}